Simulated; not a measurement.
{"material": "P6₃/mmc Mo₂GaC(10-10) on I4₁/amd LuPO₄(100)", "family": "metals on semiconductors and insulators", "design": {"substrate": "LuPO4", "film": "Mo2GaC", "fit": 1}, "method": "One abrupt interface between two stoichiometric slabs in vacuum, at 0 K, with the film strained to the substrate. Indices are on the axes of each space group's standard setting. Each crystal was relaxed beforehand in r²SCAN+rVV10 in VASP. The learned potential PET-MAD ranked its faces and endings, and with D3 chose the arrangement, and but for magnetic metals and some other magnets set the film's thinning and inner displacements and each slab's far face, which DFT holds as they are. r²SCAN+rVV10 in our DFT code (PAW, 480 eV, dipole correction) relaxed up to 6 Å on each side of the interface, and the same atoms of each slab alone, for up to three pairs of endings. The values are those of the pair with the highest work of separation less the cost of its two cuts, which is the potential's less what the bare slabs gain in DFT. Band edges are those of the unstrained bulk crystals in HSE06, plus any spin–orbit shift from r²SCAN in VASP, lined up by the atoms' potentials in each slab's middle, and followed to the interface along any field there.", "check_against_measurements": {"summary": "The barriers were compared with published measurements on 249 pairs, whatever face was measured and with a pair's two barriers related by its measured gap, and were 0.45 eV off for electrons and 0.53 for holes (root mean square), with the largest misses on wide gaps. Their differences between two substrates under one metal beat predicting none, though for electrons only narrowly without the gaps of over 5 eV, but those between two metals on one substrate didn't: they were 0.44 eV off against 0.38, though 70% of those measured at 0.2 eV or more had the right sign. The works were compared with those of 62 pairs, mostly from liquid drops on ceramics or glass and then raised by 28% (the median by which the solid metals' calculated surface energies exceed their liquids' measured surface tensions), and were 0.76 J/m² too high on average, most of all on nitrides, SiC and diamond, and their differences were worse than predicting none (1.04 against 0.54 J/m²). The dipole is unchecked. Where two metals' barriers were calculated to differ by 0.65 eV or more, the measured difference was typically a third of that, so a ranking of metals is the calculation's, and may not hold in real contacts. The 25 electron barriers that were calculated at 0.6 eV or less, with 1.5 eV or more for holes, were 0.5 eV too low on average. About a fifth of the library was added after this comparison: most of its magnets, ordered alloys and semimetals, every crystal of over 24 atoms, and those with Pr, Nd or a noble gas. Eleven electron barriers with those metals, seven of them Cr's, were then 0.77 eV off, or 0.43 without Cr on BN, which was 2.2 eV too low. Three more were stopped unfinished.", "properties": {"electron barrier": {"bar": "missed, with an error in a change of substrate of 0.63 eV, against a bar of 0.40 and 1.31 for predicting no change", "least_change_taken_as_resolved": "0.65 eV"}, "hole barrier": {"bar": "missed, with an error in a change of substrate of 0.80 eV, against a bar of 0.40 and 1.71 for predicting no change", "least_change_taken_as_resolved": "0.8 eV"}}, "failed": {"a barrier's change between two metals on one substrate": "an error of 0.44 eV, against a bar of 0.40 and 0.38 for predicting no change", "work of separation": "an error in a change of 1.04 J/m², against a bar of 0.45 and 0.54 for predicting no change"}}, "known_limit": "Against measurements of liquid metals on crystals with a gap, this method's works of separation did worse than predicting no change. They are those of ideal, clean faces, and can be many times the measured ones, above all on diamond, SiC and nitrides. Where our DFT code holds a lanthanide's 4f shell in the core, it uses pslibrary's PAW files with an added f projector. That projector was set by agreement with VASP, so a repeat in VASP isn't wholly independent.", "warnings": ["The 4f electrons of Lu are held in the core, as for a trivalent atom, by pslibrary's PAW files with an added f projector that was set by agreement with VASP.", "Nothing tests how far the two crystals would react in time, or whether this interface could be grown. Other faces, endings or oxygen contents can give very different values."], "substrate": {"formula": "LuPO4", "space_group": "I4_1/amd", "lattice_lengths_A": [6.708, 6.708, 5.913], "face": "(100)", "cells_in_the_ending": 1, "outer_planes_before_relaxing": "O₂, Lu₂P₂O₄ at 1.2 Å, O₂ at 2.4 Å", "on_the_relaxed_bare_face": "each element's outermost atom lies at a depth of 0.0 Å for O, 1.1 Å for P and 1.2 Å for Lu", "hse06_gap_eV": 8.29, "r2scan_rvv10_gap_without_spin_orbit_coupling_eV": 7.06, "spin_orbit_coupling_included": true, "bare_ionisation_energy_eV": 8.93, "bare_electron_affinity_eV": 0.64}, "film": {"formula": "Mo2GaC", "space_group": "P6_3/mmc", "lattice_lengths_A": [3.046, 3.046, 13.104], "face": "(10-10)", "cells_in_the_ending": 1, "outer_planes_before_relaxing": "Ga, Mo₂ at 0.9 Å, C₂ at 1.8 Å, Mo₂Ga at 2.6 Å", "on_the_relaxed_bare_face": "each element's outermost atom lies at a depth of 0.0 Å for Ga, 1.0 Å for Mo and 1.5 Å for C", "note": "The lattice lengths are the unstrained crystal's, and the bare levels the strained film's.", "bare_work_function_eV": 4.28}, "fit": "2 cells of Mo₂GaC(10-10) on 2 of LuPO₄(100), with [1-210] along [001], in 79.3 Å² and 224 atoms; the film is strained by +2.4% and −2.9% in the plane and +0.1% along its normal", "values": {"electron_barrier_eV": 3.56, "hole_barrier_eV": 4.73, "work_of_separation_J_per_m2": 0.49, "shortest_distance_across_A": 2.28, "interface_dipole_eV": 0.07}, "standard_errors": {}, "definitions": {"electron_barrier_eV": "The substrate's conduction edge less the Fermi level.", "hole_barrier_eV": "The Fermi level less the substrate's valence edge.", "work_of_separation_J_per_m2": "The energy to part the interface into two relaxed slabs, with the film still strained.", "shortest_distance_across_A": "The shortest distance between an atom of the substrate and one of the film.", "interface_dipole_eV": "How far joining raises the film's levels against the substrate's, from where a common vacuum level puts them."}, "search": ["the learned potential PET-MAD, with D3's dispersion, relaxed 32 placings, and has a work of separation of 0.65 J/m² for this one", "LuPO₄ ends, before relaxing and in one cell of its face, in O₂, Lu₂P₂O₄ at 1.2 Å, O₂ at 2.4 Å", "Mo₂GaC ends, before relaxing and in one cell of its face, in Ga, Mo₂ at 0.9 Å, C₂ at 1.8 Å, Mo₂Ga at 2.6 Å"], "other_endings": [], "bonding": "shortest distance across 2.28 Å (Mo–O, the film's atom first); contacts within 1.17 times their covalent radii and 0.7 Å of both atoms' shortest: Mo–O 2.5 per nm² at 2.28–2.31 Å, Ga–Lu 2.5 per nm² at 3.23–3.25 Å, Mo–Lu 2.5 per nm² at 3.61 Å", "structure": {"cell_A": [[5.913, 0.0, 0.0], [0.0, 13.416, 0.0], [0.0, 0.0, 48.0]], "symbols": "O O Lu Lu P P O O O O O O O O Lu Lu P P O O O O O O O O Lu Lu P P O O O O O O O O Lu Lu P P O O O O O O O O Lu Lu P P O O O O O O O O Lu Lu P P O O O O O O O O Lu Lu P P O O O O O O O O Lu Lu P P O O O O O O O O Lu Lu P P O O O O O O O O Lu Lu P P O O O O O O O O Lu Lu P P O O O O O O O O Lu Lu P P O O O O O O Ga Mo Mo C C Mo Mo Ga Mo Mo Ga C C Mo Mo Ga Mo Mo Ga C C Mo Mo Ga Mo Mo Ga C C Mo Mo Ga Mo Mo Ga C C Mo Mo Ga Ga Mo Mo C C Mo Mo Ga Mo Mo Ga C C Mo Mo Ga Mo Mo Ga C C Mo Mo Ga Mo Mo Ga C C Mo Mo Ga Mo Mo Ga C C Mo Mo Ga", "substrate_atoms": 144, "positions_from_the_learned_potential_A": [[4.9, 3.35, 6.87], [5.45, 6.71, 6.87], [1.4, 6.71, 8.13], [3.04, 3.36, 8.13], [0.0, 3.35, 7.98], [4.43, 6.71, 7.98], [1.01, 2.18, 7.98], [3.42, 1.18, 7.98], [1.01, 4.53, 7.97], [3.42, 5.53, 7.98], [5.32, 6.71, 9.28], [5.03, 3.35, 9.28], [1.98, 13.41, 10.26], [2.46, 3.36, 10.26], [4.46, 3.36, 11.44], [5.89, 6.71, 11.44], [2.94, 6.71, 11.46], [1.49, 3.35, 11.46], [3.9, 5.51, 11.46], [0.53, 4.55, 11.46], [3.9, 1.2, 11.46], [0.53, 2.16, 11.46], [2.44, 3.35, 12.67], [1.99, 6.71, 12.67], [4.95, 3.35, 13.63], [5.4, 6.71, 13.63], [1.48, 6.71, 14.82], [2.96, 3.35, 14.82], [0.0, 3.35, 14.82], [4.43, 6.71, 14.82], [0.96, 2.16, 14.82], [3.47, 1.2, 14.82], [0.96, 4.55, 14.82], [3.47, 5.51, 14.82], [5.4, 6.71, 16.02], [4.95, 3.35, 16.02], [1.99, 0.0, 16.98], [2.44, 3.35, 16.98], [4.43, 3.35, 18.18], [0.0, 6.71, 18.18], [2.96, 6.71, 18.18], [1.48, 3.35, 18.18], [3.92, 5.51, 18.18], [0.52, 4.55, 18.18], [3.92, 1.2, 18.18], [0.52, 2.16, 18.18], [2.44, 3.35, 19.37], [1.99, 6.71, 19.37], [4.95, 3.35, 20.34], [5.4, 6.71, 20.34], [1.51, 6.71, 21.54], [2.95, 3.36, 21.51], [5.9, 3.35, 21.54], [4.46, 6.71, 21.54], [0.96, 2.16, 21.54], [3.48, 1.19, 21.55], [0.94, 4.55, 21.56], [3.5, 5.51, 21.57], [5.42, 6.73, 22.75], [4.94, 3.33, 22.75], [2.01, 13.41, 23.71], [2.42, 3.37, 23.72], [4.39, 3.38, 24.91], [0.04, 13.37, 24.91], [2.99, 13.35, 24.88], [1.44, 3.39, 24.89], [3.97, 5.53, 25.02], [0.44, 4.54, 24.86], [3.9, 1.18, 24.98], [0.54, 2.14, 24.92], [2.39, 3.5, 26.09], [1.95, 6.64, 26.16], [4.9, 10.06, 6.87], [5.45, 0.0, 6.87], [1.4, 0.0, 8.13], [3.04, 10.06, 8.13], [0.0, 10.06, 7.98], [4.43, 13.42, 7.98], [1.01, 8.88, 7.98], [3.42, 7.88, 7.98], [1.01, 11.24, 7.97], [3.42, 12.24, 7.98], [5.32, 13.42, 9.28], [5.03, 10.06, 9.28], [1.98, 6.71, 10.26], [2.46, 10.06, 10.26], [4.46, 10.06, 11.44], [5.89, 0.0, 11.44], [2.94, 13.42, 11.46], [1.49, 10.06, 11.46], [3.9, 12.22, 11.46], [0.53, 11.26, 11.46], [3.9, 7.91, 11.46], [0.53, 8.87, 11.46], [2.44, 10.06, 12.67], [1.99, 13.42, 12.67], [4.95, 10.06, 13.63], [5.4, 13.42, 13.63], [1.48, 13.42, 14.82], [2.96, 10.06, 14.82], [0.0, 10.06, 14.82], [4.43, 13.42, 14.82], [0.96, 8.87, 14.82], [3.47, 7.9, 14.82], [0.96, 11.26, 14.82], [3.47, 12.22, 14.82], [5.4, 13.42, 16.02], [4.95, 10.06, 16.02], [1.99, 6.71, 16.98], [2.44, 10.06, 16.98], [4.43, 10.06, 18.18], [0.0, 13.42, 18.18], [2.96, 13.42, 18.18], [1.48, 10.06, 18.18], [3.92, 12.22, 18.18], [0.52, 11.26, 18.18], [3.92, 7.9, 18.18], [0.52, 8.87, 18.18], [2.44, 10.06, 19.37], [1.99, 13.42, 19.37], [4.95, 10.06, 20.34], [5.4, 13.42, 20.34], [1.48, 0.0, 21.51], [2.93, 10.06, 21.54], [5.9, 10.05, 21.54], [4.45, 0.01, 21.54], [0.95, 8.86, 21.54], [3.49, 7.9, 21.54], [0.94, 11.26, 21.57], [3.49, 12.22, 21.56], [5.41, 0.03, 22.74], [4.94, 10.03, 22.75], [2.07, 6.73, 23.75], [2.36, 10.0, 23.75], [4.38, 10.02, 24.88], [0.07, 6.73, 24.89], [2.95, 6.7, 25.04], [1.49, 10.05, 25.03], [4.0, 12.2, 24.79], [0.47, 11.22, 24.99], [3.96, 7.88, 25.09], [0.48, 8.88, 25.11], [2.5, 10.13, 26.15], [2.07, 13.2, 26.09], [0.86, 8.19, 41.13], [5.3, 10.15, 40.04], [5.3, 6.23, 40.04], [0.86, 4.83, 39.61], [0.86, 11.55, 39.61], [5.3, 12.63, 38.61], [5.29, 3.75, 38.61], [5.29, 8.19, 38.32], [3.82, 10.38, 37.63], [3.82, 6.0, 37.64], [3.82, 1.48, 38.1], [5.29, 4.7, 36.85], [5.29, 11.68, 36.85], [0.86, 12.83, 35.88], [0.86, 3.55, 35.88], [0.86, 8.19, 35.91], [5.29, 10.34, 35.09], [5.3, 6.05, 35.1], [5.29, 1.48, 35.05], [0.86, 4.84, 34.2], [0.86, 11.54, 34.2], [5.29, 12.76, 33.3], [5.3, 3.63, 33.3], [5.3, 8.19, 33.34], [3.81, 10.27, 32.52], [3.81, 6.11, 32.52], [3.81, 1.48, 32.48], [5.3, 4.94, 31.55], [5.3, 11.45, 31.55], [0.87, 12.72, 30.69], [0.87, 3.66, 30.7], [0.87, 8.19, 30.46], [5.29, 10.38, 29.85], [5.3, 6.0, 29.84], [5.26, 1.48, 30.09], [3.81, 4.97, 28.79], [3.8, 11.42, 28.79], [5.28, 12.77, 28.39], [5.28, 3.61, 28.4], [4.0, 1.46, 27.58], [3.82, 8.19, 41.13], [2.34, 10.15, 40.04], [2.34, 6.23, 40.04], [3.82, 4.83, 39.61], [3.82, 11.55, 39.61], [2.34, 12.63, 38.61], [2.34, 3.75, 38.61], [2.34, 8.19, 38.32], [0.86, 10.38, 37.63], [0.86, 6.0, 37.64], [0.86, 1.48, 38.1], [2.34, 4.7, 36.85], [2.34, 11.68, 36.85], [3.82, 12.83, 35.88], [3.82, 3.55, 35.88], [3.82, 8.19, 35.91], [2.34, 10.34, 35.09], [2.34, 6.05, 35.1], [2.34, 1.48, 35.05], [3.82, 4.84, 34.2], [3.82, 11.54, 34.2], [2.34, 12.76, 33.3], [2.34, 3.63, 33.3], [2.34, 8.19, 33.34], [0.86, 10.27, 32.52], [0.86, 6.11, 32.52], [0.87, 1.48, 32.46], [2.33, 4.94, 31.54], [2.33, 11.44, 31.55], [3.81, 12.72, 30.71], [3.82, 3.67, 30.7], [3.81, 8.19, 30.46], [2.33, 10.41, 29.83], [2.33, 5.97, 29.82], [2.37, 1.48, 29.95], [0.86, 4.95, 28.77], [0.85, 11.42, 28.78], [2.33, 12.75, 28.24], [2.34, 3.61, 28.25], [0.76, 1.5, 27.75]], "relaxed_positions_A": [[4.9, 3.35, 6.87], [5.45, 6.71, 6.87], [1.4, 6.71, 8.13], [3.04, 3.36, 8.13], [0.0, 3.35, 7.98], [4.43, 6.71, 7.98], [1.01, 2.18, 7.98], [3.42, 1.18, 7.98], [1.01, 4.53, 7.97], [3.42, 5.53, 7.98], [5.32, 6.71, 9.28], [5.03, 3.35, 9.28], [1.98, 13.41, 10.26], [2.46, 3.36, 10.26], [4.46, 3.36, 11.44], [5.89, 6.71, 11.44], [2.94, 6.71, 11.46], [1.49, 3.35, 11.46], [3.9, 5.51, 11.46], [0.53, 4.55, 11.46], [3.9, 1.2, 11.46], [0.53, 2.16, 11.46], [2.44, 3.35, 12.67], [1.99, 6.71, 12.67], [4.95, 3.35, 13.63], [5.4, 6.71, 13.63], [1.48, 6.71, 14.82], [2.96, 3.35, 14.82], [0.0, 3.35, 14.82], [4.43, 6.71, 14.82], [0.96, 2.16, 14.82], [3.47, 1.2, 14.82], [0.96, 4.55, 14.82], [3.47, 5.51, 14.82], [5.4, 6.71, 16.02], [4.95, 3.35, 16.02], [1.99, 0.0, 16.98], [2.44, 3.35, 16.98], [4.43, 3.35, 18.18], [0.0, 6.71, 18.18], [2.96, 6.71, 18.18], [1.48, 3.35, 18.18], [3.92, 5.51, 18.18], [0.52, 4.55, 18.18], [3.92, 1.2, 18.18], [0.52, 2.16, 18.18], [2.44, 3.35, 19.37], [1.99, 6.71, 19.37], [4.95, 3.35, 20.34], [5.4, 6.71, 20.34], [1.5, 6.7, 21.55], [2.96, 3.35, 21.52], [5.91, 3.34, 21.54], [4.44, 6.71, 21.54], [0.97, 2.15, 21.52], [3.46, 1.19, 21.53], [0.96, 4.54, 21.55], [3.49, 5.5, 21.55], [5.42, 6.72, 22.74], [4.94, 3.31, 22.73], [2.02, 13.37, 23.67], [2.43, 3.34, 23.68], [4.38, 3.35, 24.89], [0.07, 13.33, 24.89], [3.0, 13.31, 24.85], [1.45, 3.37, 24.87], [3.98, 5.5, 24.96], [0.42, 4.51, 24.8], [3.9, 1.15, 24.93], [0.55, 2.12, 24.92], [2.41, 3.54, 26.04], [1.94, 6.63, 26.1], [4.9, 10.06, 6.87], [5.45, 0.0, 6.87], [1.4, 0.0, 8.13], [3.04, 10.06, 8.13], [0.0, 10.06, 7.98], [4.43, 13.42, 7.98], [1.01, 8.88, 7.98], [3.42, 7.88, 7.98], [1.01, 11.24, 7.97], [3.42, 12.24, 7.98], [5.32, 13.42, 9.28], [5.03, 10.06, 9.28], [1.98, 6.71, 10.26], [2.46, 10.06, 10.26], [4.46, 10.06, 11.44], [5.89, 0.0, 11.44], [2.94, 13.42, 11.46], [1.49, 10.06, 11.46], [3.9, 12.22, 11.46], [0.53, 11.26, 11.46], [3.9, 7.91, 11.46], [0.53, 8.87, 11.46], [2.44, 10.06, 12.67], [1.99, 13.42, 12.67], [4.95, 10.06, 13.63], [5.4, 13.42, 13.63], [1.48, 13.42, 14.82], [2.96, 10.06, 14.82], [0.0, 10.06, 14.82], [4.43, 13.42, 14.82], [0.96, 8.87, 14.82], [3.47, 7.9, 14.82], [0.96, 11.26, 14.82], [3.47, 12.22, 14.82], [5.4, 13.42, 16.02], [4.95, 10.06, 16.02], [1.99, 6.71, 16.98], [2.44, 10.06, 16.98], [4.43, 10.06, 18.18], [0.0, 13.42, 18.18], [2.96, 13.42, 18.18], [1.48, 10.06, 18.18], [3.92, 12.22, 18.18], [0.52, 11.26, 18.18], [3.92, 7.9, 18.18], [0.52, 8.87, 18.18], [2.44, 10.06, 19.37], [1.99, 13.42, 19.37], [4.95, 10.06, 20.34], [5.4, 13.42, 20.34], [1.48, -0.01, 21.52], [2.94, 10.05, 21.55], [5.91, 10.05, 21.54], [4.44, -0.0, 21.54], [0.96, 8.85, 21.52], [3.47, 7.9, 21.54], [0.95, 11.25, 21.55], [3.48, 12.21, 21.55], [5.42, 0.02, 22.73], [4.93, 10.02, 22.73], [2.06, 6.7, 23.7], [2.38, 9.99, 23.7], [4.38, 10.0, 24.86], [0.07, 6.69, 24.86], [2.96, 6.67, 24.99], [1.49, 10.02, 24.98], [4.04, 12.18, 24.76], [0.46, 11.18, 24.96], [3.97, 7.85, 25.03], [0.48, 8.84, 25.02], [2.51, 10.06, 26.09], [2.06, 13.11, 26.03], [0.81, 8.27, 41.14], [5.24, 10.22, 40.04], [5.24, 6.31, 40.05], [0.81, 4.91, 39.62], [0.81, 11.62, 39.62], [5.24, 12.7, 38.62], [5.24, 3.83, 38.62], [5.24, 8.27, 38.33], [3.76, 10.45, 37.64], [3.76, 6.08, 37.65], [3.77, 1.56, 38.11], [5.24, 4.77, 36.86], [5.24, 11.75, 36.86], [0.81, 12.91, 35.89], [0.81, 3.62, 35.89], [0.81, 8.27, 35.92], [5.24, 10.41, 35.1], [5.24, 6.12, 35.11], [5.24, 1.56, 35.06], [0.81, 4.91, 34.21], [0.81, 11.62, 34.21], [5.24, 12.83, 33.31], [5.24, 3.7, 33.31], [5.24, 8.26, 33.35], [3.76, 10.32, 32.53], [3.76, 6.21, 32.53], [3.76, 1.56, 32.46], [5.24, 5.05, 31.56], [5.24, 11.49, 31.56], [0.81, 12.78, 30.77], [0.8, 3.75, 30.78], [0.83, 8.27, 30.38], [5.24, 10.48, 29.79], [5.24, 6.05, 29.8], [5.24, 1.56, 30.03], [3.74, 4.99, 28.8], [3.75, 11.57, 28.8], [5.25, 12.86, 28.39], [5.22, 3.68, 28.39], [3.93, 1.54, 27.56], [3.77, 8.27, 41.14], [2.29, 10.22, 40.04], [2.29, 6.31, 40.05], [3.76, 4.91, 39.62], [3.76, 11.62, 39.62], [2.29, 12.7, 38.62], [2.28, 3.83, 38.62], [2.28, 8.27, 38.33], [0.81, 10.45, 37.64], [0.81, 6.08, 37.65], [0.81, 1.56, 38.11], [2.28, 4.77, 36.86], [2.28, 11.75, 36.86], [3.76, 12.91, 35.89], [3.76, 3.62, 35.89], [3.76, 8.27, 35.92], [2.28, 10.41, 35.1], [2.29, 6.12, 35.11], [2.28, 1.56, 35.06], [3.76, 4.91, 34.21], [3.76, 11.62, 34.21], [2.28, 12.83, 33.31], [2.29, 3.7, 33.31], [2.29, 8.26, 33.35], [0.81, 10.32, 32.52], [0.81, 6.21, 32.53], [0.81, 1.56, 32.45], [2.28, 5.03, 31.57], [2.29, 11.51, 31.57], [3.77, 12.78, 30.78], [3.76, 3.76, 30.77], [3.74, 8.27, 30.38], [2.29, 10.51, 29.8], [2.28, 6.02, 29.81], [2.29, 1.56, 29.98], [0.82, 4.96, 28.81], [0.82, 11.55, 28.8], [2.28, 12.97, 28.32], [2.28, 3.56, 28.32], [0.63, 1.59, 27.59]], "largest_force_eV_per_A": 0.024}, "run_times": ["structure search with the learned potential PET-MAD and D3 (224 atoms): 520 s on 16 vCPUs (Intel Xeon).", "r²SCAN+rVV10 potentials and edges of a bulk crystal in our DFT code (12 atoms): 5 s on 16 vCPUs (AMD EPYC).", "HSE06 band edges of a bulk crystal in our DFT code (12 atoms): 121 s on 16 vCPUs (Intel Xeon).", "r²SCAN+rVV10 relaxation of a slab in our DFT code, 4 runs (144 to 224 atoms): 978 to 13,566 s each on 16 vCPUs (Intel Xeon).", "r²SCAN+rVV10 single point of a slab in our DFT code (224 atoms): 1,777 s on 60 vCPUs (Intel Xeon).", "r²SCAN+rVV10 single point of a slab in our DFT code (144 atoms): 1,712 s on 16 vCPUs (Intel Xeon).", "r²SCAN+rVV10 relaxation of a slab in our DFT code (80 atoms): 185 s on 16 vCPUs (Intel Xeon).", "r²SCAN+rVV10 single point of a slab in our DFT code (80 atoms): 214 s on 16 vCPUs (Intel Xeon)."]}